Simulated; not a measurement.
{"property": "local vibrational modes of a defect", "host": "4H-SiC", "formula": "SiC", "defect": "F on a site of C", "symbol": "F_C", "charge": "-1", "space_group_of_the_host": "P6_3mc", "series": ["Local modes of an atom on a site of C in 4H-SiC", "Local modes of F_C in 4H-SiC, by charge", "Local modes of F_C(-1) across hosts"], "method": "Every value is calculated by DFT, and not measured, in the plane-wave PAW program VASP 6.6.1, and is in the meta-GGA r²SCAN unless it's under another method's name. The cell has 96 sites, on the lattice of r²SCAN in our DFT code, with one mean-value k-point, a cutoff of 500 eV and the PAW files C_GW_new, F_GW_new and Si. Its charge has a uniform background, and its forces no correction for that. Each run began with a rough one in PBEsol, from neutral atoms, whose mismatch in charge can set off a BRMIX warning there. The form and spin that it starts from were the lowest at this charge in HSE06, in a search of many sites, shapes and spins in our DFT code, on an earlier build, in which this charge is stable for some Fermi levels. That leaves out states whose carrier spreads into the host's bands. Such a search misses a lower form in about 4% of cases. r²SCAN relaxed that start, and moved the light atom (F#1) by ±0.02 Å along three axes. The other force constants began as the perfect supercell's in r²SCAN, with guessed springs for new bonds. Those that a local mode needs were then calculated, by further moves along it, until at least 95% of it lay along calculated moves. That analysis is by our own code. To compare methods, the screened hybrid HSE06 and the GGAs PBEsol and RPBE were each set to relax the defect in that cell, and to move one light atom there along its stiffest axis. All keep that one lattice. Each method's own would change its values. There is no dispersion term, spin–orbit coupling, temperature or zero-point expansion of the lattice.", "lab_check": "For modes of heavier atoms, r²SCAN passed a check against 45 measured lines in semiconductors, with none in an oxide. It found no mode for one. Its harmonic values of the rest were 2.0% off on average and 9% at worst, and its changes between defects in one host were 8% off, with the right sign in 269 of the 270 that were over 3%. HSE06 was about 2% off, and PBEsol and RPBE 3 to 4% too low. Over both H and heavier atoms, 45 isotope shifts were 4.6% off. Most of the measured lines were read in abstracts, reviews and tables, and no mode in a gap of the host's bands was among them.", "known_error": "In 95 defects in oxides, nitrides and other crystals with wide gaps, a cell of about twice this size changed local modes by 0.5% on average and 2.6% at most, but for one that relaxed otherwise. A 2×2×2 k-mesh changed those of about 120 defects by 0.2% on average and 3% at most. Harder PAW files at 950 eV changed 115 defects' modes by 0.5% on average and 7% at most. Moving every atom changed three defects' by at most 0.2%. A mode near a band's edge can count as local in one cell and not in another, and one can be missed if it's weakly localised, above all in a gap, or if it lies mostly on a displaced neighbour. Under 1,000 cm⁻¹ HSE06's values, which come from its forces, are now and then rough. ", "definitions": "A local mode here lies outside the perfect crystal's phonon bands (over 1% above their top, or in a gap and 2.5% clear of them), and has at least 30% of its kinetic energy on the light atoms and their neighbours. The defect's other atoms may have modes of their own, which are given apart, and only where they were calculated and lie over 2% above the bands. The point group is that of the atoms within about 3 Å of the defect, to 0.05 Å. Modes that it makes degenerate are given as one, at their mean, since the cell's shape and its k-points can split them, and can lower the point group too. Wavenumbers are harmonic unless they're called anharmonic, and are for each element's commonest isotope. Whether a mode shows in infrared absorption or Raman scattering isn't calculated. A light atom's force constants and own wavenumbers are with every other atom held, along its three principal axes, and aren't lines of a spectrum. Its quartiles are those of the wavenumbers among which its kinetic energy along that axis is shared once all atoms move. Inside the host's bands these are rough, since they rest mostly on the perfect crystal's force constants, and are no sharp lines. A small v is a vacancy.", "notes": ["In the search this charge was stable over less than 0.15 eV of Fermi levels in HSE06 and not stable in r²SCAN, so it may not occur in equilibrium."], "structure_in_r²SCAN": {"shape": "One F lies 0.74 Å from a 4-fold site of C, with 1 Si at 1.63 Å. Of the host's other atoms, these have drawn together: Si–Si from 3.08 to 2.51 Å, Si–Si from 3.08 to 2.52 Å and Si–Si from 3.08 to 2.51 Å.", "point_group": "Cs", "atoms_Å": {"F#1": "0.000 0.000 0.000", "Si#2": "0.008 1.367 0.882", "Si#3": "0.006 -0.688 -2.339"}, "largest_force_left_eV/Å": 0.008}, "electrons_in_r²SCAN": {"net_spin_μB": 0, "least_gap_within_one_spin_at_the_k_point_eV": 1.06, "energies_of_other_net_spins_above_it_unrelaxed_eV": {"2 μB": 1.02}}, "top_of_the_host's_phonon_bands_in_r²SCAN": "956 cm⁻¹, from the force constants of a perfect cell of 160 sites. Those lack the long-range field of the longest longitudinal optical waves, which may lie higher, or in a gap. Without that field a gap among the optical bands can also close, and a mode in it then isn't listed.", "local_modes": "In r²SCAN none was found about F#1, whose motion is shared among the host's own modes, or only weakly localised.", "light_atoms_in_r²SCAN": [{"atom": "F#1", "neighbours_Å": {"Si#2": 1.627}, "principal_axes": [{"axis": "0.00 0.89 0.45", "force_constant_eV/Å²": 25.0, "own_wavenumber_cm⁻¹": 599, "quartiles_cm⁻¹": [320, 740, 750]}, {"axis": "-0.01 0.45 -0.89", "force_constant_eV/Å²": 6.83, "own_wavenumber_cm⁻¹": 313, "quartiles_cm⁻¹": [210, 290, 340]}, {"axis": "1.00 0.00 -0.01", "force_constant_eV/Å²": 2.25, "own_wavenumber_cm⁻¹": 180, "quartiles_cm⁻¹": [120, 120, 120]}]}], "own_wavenumber_of_F#1_along_its_stiffest_axis": {"by_method_cm⁻¹": {"r²SCAN": 599, "HSE06": 603, "PBEsol": 541, "RPBE": 544}, "methods'_range_as_%_of_their_mean": 10.9}, "bonds_by_method_Å": {"F#1–Si#2": {"r²SCAN": 1.627, "HSE06": 1.624, "PBEsol": 1.655, "RPBE": 1.658}}, "host_crystal": {"primitive_cell_Å": ["3.0779 0.0000 0.0000", "-1.5390 2.6655 0.0000", "0.0000 0.0000 10.0772"], "supercell_matrices": {"96 sites": [[4, 2, 0], [-2, 2, 0], [1, 2, 1]]}}, "run_times": ["r²SCAN relaxation, force constants and local modes, in VASP, in the small cell (96 atoms): 667 s on 16 vCPUs (AMD EPYC).", "HSE06 relaxation and displacements, in VASP, in the small cell (96 atoms): 687 s on 32 vCPUs (AMD EPYC).", "PBEsol relaxation and displacements, in VASP, in the small cell (96 atoms): 363 s on 16 vCPUs (AMD EPYC).", "RPBE relaxation and displacements, in VASP, in the small cell (96 atoms): 374 s on 16 vCPUs (AMD EPYC).", "r²SCAN single point at another spin, in VASP, in the small cell (96 atoms): 238 s on 16 vCPUs (AMD EPYC)."]}